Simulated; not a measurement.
{"series": "Zn clusters on bare TaC(100)", "what_changes": "the number of atoms", "about": "These values are gathered from the members' own records, and the series may have further members that aren't given here. A pair of members is compared in the methods that have both. The methods disagree on it if two put it in opposite orders, each by more than any stated margin, and it's otherwise too close to tell if one is within that margin. Signs are counted likewise. A percentage is null where the mean size is within the margin. Agreement between methods doesn't show that they're right.", "quantities": [{"quantity": "heaped less flat, for the whole cluster (positive if flat is lower), in eV", "methods_and_checks": ["Slab DFT in our DFT code, on the lowest flat and heaped clusters that a search with learned potentials and DFT found. Each semilocal method relaxed those, and any hybrid's or VASP's values are single points. A positive binding is a gain. One that breaks or much stretches a bond of the slab counts as reacted, and is used only where no other was found, or where most clusters react. A cluster is heaped if an atom sits on top of others, or stands over 1.2 Å above one and clearly further from the slab, so an upright one counts. Any other is called flat, and can be tilted, puckered or even three-dimensional. Either may be a saddle. This method missed our own marks against measurements. In r²SCAN+rVV10, dimers' binding on metals had a median error of 47% (0.09 eV; always guessing the measured median gives 34%), too strong in 6 of 14, with the right sign in 10 of 11 changes over 0.1 eV. Lone atoms' binding, nearly all on metals, had a median error of 26% (0.53 eV; always guessing the measured median gives 15%), too strong in 21 of 26, with the right sign in 48 of 62 changes over 0.1 eV. Whether the flat cluster of six is the lower gave the observed wetting in 50 of 59 pairs, and wrongly said 'wets' in 9 and 'does not wet' in 0, while guessing that metals alone are wetted gets 50. No nitride, silica or passivated face was among these. The search can miss a form's lowest cluster, and the slab, its mesh or a sheet's cell can be too small. A search of twice the effort from another seed, on 25 random pairs whose surface mostly stays intact, ended over 0.1 eV lower for 8 of 129 structures and as much higher for 1 (by at most 1.2 eV, or 11% of that one's binding against free atoms). It found 6 forms that the first hadn't, and missed 3. With a denser mesh (and a metal one layer thicker) or a wider sheet, the binding per atom of 12 clusters of four against free atoms moved by at most 0.09 eV (2%). Heaped less flat moved by at most 0.11 eV (10% of its mean size), but for one case whose new search missed the lowest heap, by 2.0 eV."], "members": [{"member": "2 atoms", "r²SCAN+rVV10": 1.09, "RPBE": 0.27, "PBEsol": 1.0}, {"member": "4 atoms", "r²SCAN+rVV10": 0.96, "RPBE": 0.31, "PBEsol": 0.89}, {"member": "5 atoms", "note": "Its own record lists doubts.", "r²SCAN+rVV10": -0.19, "RPBE": -0.06, "PBEsol": -0.21}, {"member": "6 atoms", "note": "Its own record lists doubts.", "r²SCAN+rVV10": 0.22, "RPBE": 0.15, "PBEsol": 0.15}], "agreement": {"margin": 0.05, "all methods": {"on_each_member's_sign": {"agree": 4, "disagree": 0}, "on_each_pair's_order": {"agree": 5, "disagree": 0, "too_close_to_tell": 1}}, "RPBE against r²SCAN+rVV10": {"on_each_member's_sign": {"agree": 4, "disagree": 0}, "on_each_pair's_order": {"agree": 5, "disagree": 0, "too_close_to_tell": 1}, "mean_difference": -0.352, "mean_absolute_difference_as_percent_of_the_mean_size": 67.9, "mean_absolute_difference_in_changes_between_members_as_percent_of_their_mean_size": 74.9}, "PBEsol against r²SCAN+rVV10": {"on_each_member's_sign": {"agree": 4, "disagree": 0}, "on_each_pair's_order": {"agree": 6, "disagree": 0}, "mean_difference": -0.0625, "mean_absolute_difference_as_percent_of_the_mean_size": 10.2, "mean_absolute_difference_in_changes_between_members_as_percent_of_their_mean_size": 4.6}}}, {"quantity": "binding of the last atom, against a lone adatom, in eV", "methods_and_checks": ["Slab DFT in our DFT code, on the lowest flat and heaped clusters that a search with learned potentials and DFT found. Each semilocal method relaxed those, and any hybrid's or VASP's values are single points. A positive binding is a gain. One that breaks or much stretches a bond of the slab counts as reacted, and is used only where no other was found, or where most clusters react. A cluster is heaped if an atom sits on top of others, or stands over 1.2 Å above one and clearly further from the slab, so an upright one counts. Any other is called flat, and can be tilted, puckered or even three-dimensional. Either may be a saddle. This method missed our own marks against measurements. In r²SCAN+rVV10, dimers' binding on metals had a median error of 47% (0.09 eV; always guessing the measured median gives 34%), too strong in 6 of 14, with the right sign in 10 of 11 changes over 0.1 eV. Lone atoms' binding, nearly all on metals, had a median error of 26% (0.53 eV; always guessing the measured median gives 15%), too strong in 21 of 26, with the right sign in 48 of 62 changes over 0.1 eV. Whether the flat cluster of six is the lower gave the observed wetting in 50 of 59 pairs, and wrongly said 'wets' in 9 and 'does not wet' in 0, while guessing that metals alone are wetted gets 50. No nitride, silica or passivated face was among these. The search can miss a form's lowest cluster, and the slab, its mesh or a sheet's cell can be too small. A search of twice the effort from another seed, on 25 random pairs whose surface mostly stays intact, ended over 0.1 eV lower for 8 of 129 structures and as much higher for 1 (by at most 1.2 eV, or 11% of that one's binding against free atoms). It found 6 forms that the first hadn't, and missed 3. With a denser mesh (and a metal one layer thicker) or a wider sheet, the binding per atom of 12 clusters of four against free atoms moved by at most 0.09 eV (2%). Heaped less flat moved by at most 0.11 eV (10% of its mean size), but for one case whose new search missed the lowest heap, by 2.0 eV."], "members": [{"member": "2 atoms", "r²SCAN+rVV10": 0.65, "RPBE": 0.35, "PBEsol": 0.61}, {"member": "3 atoms", "r²SCAN+rVV10": 0.81, "RPBE": 0.29, "PBEsol": 0.78}, {"member": "4 atoms", "r²SCAN+rVV10": 0.91, "RPBE": 0.58, "PBEsol": 0.84}, {"member": "5 atoms", "note": "Its own record lists doubts.", "r²SCAN+rVV10": 0.65, "RPBE": 0.45, "PBEsol": 0.66}, {"member": "6 atoms", "note": "Its own record lists doubts.", "r²SCAN+rVV10": 0.65, "RPBE": 0.41, "PBEsol": 0.56}], "agreement": {"margin": 0.05, "all methods": {"on_each_member's_sign": {"agree": 5, "disagree": 0}, "on_each_pair's_order": {"agree": 4, "disagree": 3, "too_close_to_tell": 3}}, "RPBE against r²SCAN+rVV10": {"on_each_member's_sign": {"agree": 5, "disagree": 0}, "on_each_pair's_order": {"agree": 4, "disagree": 3, "too_close_to_tell": 3}, "mean_difference": -0.318, "mean_absolute_difference_as_percent_of_the_mean_size": 43.3, "mean_absolute_difference_in_changes_between_members_as_percent_of_their_mean_size": 107.4}, "PBEsol against r²SCAN+rVV10": {"on_each_member's_sign": {"agree": 5, "disagree": 0}, "on_each_pair's_order": {"agree": 7, "disagree": 0, "too_close_to_tell": 3}, "mean_difference": -0.044, "mean_absolute_difference_as_percent_of_the_mean_size": 6.5, "mean_absolute_difference_in_changes_between_members_as_percent_of_their_mean_size": 35.3}}}, {"quantity": "energy per atom over the bulk metal, in eV", "methods_and_checks": ["Slab DFT in our DFT code, on the lowest flat and heaped clusters that a search with learned potentials and DFT found. Each semilocal method relaxed those, and any hybrid's or VASP's values are single points. A positive binding is a gain. One that breaks or much stretches a bond of the slab counts as reacted, and is used only where no other was found, or where most clusters react. A cluster is heaped if an atom sits on top of others, or stands over 1.2 Å above one and clearly further from the slab, so an upright one counts. Any other is called flat, and can be tilted, puckered or even three-dimensional. Either may be a saddle. This method missed our own marks against measurements. In r²SCAN+rVV10, dimers' binding on metals had a median error of 47% (0.09 eV; always guessing the measured median gives 34%), too strong in 6 of 14, with the right sign in 10 of 11 changes over 0.1 eV. Lone atoms' binding, nearly all on metals, had a median error of 26% (0.53 eV; always guessing the measured median gives 15%), too strong in 21 of 26, with the right sign in 48 of 62 changes over 0.1 eV. Whether the flat cluster of six is the lower gave the observed wetting in 50 of 59 pairs, and wrongly said 'wets' in 9 and 'does not wet' in 0, while guessing that metals alone are wetted gets 50. No nitride, silica or passivated face was among these. The search can miss a form's lowest cluster, and the slab, its mesh or a sheet's cell can be too small. A search of twice the effort from another seed, on 25 random pairs whose surface mostly stays intact, ended over 0.1 eV lower for 8 of 129 structures and as much higher for 1 (by at most 1.2 eV, or 11% of that one's binding against free atoms). It found 6 forms that the first hadn't, and missed 3. With a denser mesh (and a metal one layer thicker) or a wider sheet, the binding per atom of 12 clusters of four against free atoms moved by at most 0.09 eV (2%). Heaped less flat moved by at most 0.11 eV (10% of its mean size), but for one case whose new search missed the lowest heap, by 2.0 eV."], "members": [{"member": "2 atoms", "r²SCAN+rVV10": 0.66, "RPBE": 0.47, "PBEsol": 0.62}, {"member": "3 atoms", "r²SCAN+rVV10": 0.5, "RPBE": 0.43, "PBEsol": 0.46}, {"member": "4 atoms", "r²SCAN+rVV10": 0.39, "RPBE": 0.34, "PBEsol": 0.37}, {"member": "5 atoms", "note": "Its own record lists doubts.", "r²SCAN+rVV10": 0.38, "RPBE": 0.31, "PBEsol": 0.35}, {"member": "6 atoms", "note": "Its own record lists doubts.", "r²SCAN+rVV10": 0.37, "RPBE": 0.3, "PBEsol": 0.35}], "agreement": {"margin": 0.04, "all methods": {"on_each_member's_sign": {"agree": 5, "disagree": 0}, "on_each_pair's_order": {"agree": 6, "disagree": 0, "too_close_to_tell": 4}}, "RPBE against r²SCAN+rVV10": {"on_each_member's_sign": {"agree": 5, "disagree": 0}, "on_each_pair's_order": {"agree": 6, "disagree": 0, "too_close_to_tell": 4}, "mean_difference": -0.09, "mean_absolute_difference_as_percent_of_the_mean_size": 19.6, "mean_absolute_difference_in_changes_between_members_as_percent_of_their_mean_size": 40.0}, "PBEsol against r²SCAN+rVV10": {"on_each_member's_sign": {"agree": 5, "disagree": 0}, "on_each_pair's_order": {"agree": 7, "disagree": 0, "too_close_to_tell": 3}, "mean_difference": -0.03, "mean_absolute_difference_as_percent_of_the_mean_size": 6.5, "mean_absolute_difference_in_changes_between_members_as_percent_of_their_mean_size": 8.6}}}]}